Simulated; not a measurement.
{"formula": "CaIr2In5", "space_group": "Immm", "property": "Bader charges", "method": {"name": "r²SCAN, with Bader's analysis of the density", "program": "our DFT code", "known_error": "In our tests on over 100 crystals, our DFT code's and VASP's mean charges of an element differed by 0.01 e in the median, and by about 0.3 e at most, in perchlorates, where our DFT code's match a calculation with all the electrons."}, "notes": ["A Bader charge is not an oxidation state: in a salt it's usually smaller, and in an alloy it also counts how the atoms share the space.", "Our own script averages the atoms' charges, and gives any maximum of the density on a bond between two like atoms of a non-metal or metalloid to those atoms.", "Electrons between the atoms, as in an electride, count as an atom's unless the density has a maximum there.", "The values leave out spin–orbit coupling."], "structure": {"cell": {"a": 4.1, "b": 8.085, "c": 10.927}, "sites": [["Ca", "2a", 0, 0, 0], ["Ir", "4j", 0.5, 0, 0.2604], ["In", "2d", 0.5, 0, 0.5], ["In", "8l", 0, 0.2045, 0.3498]], "relaxed_in": "r²SCAN", "starting_structure": "a guess, made by putting other elements into a known structure and scaling its cell"}, "values": {"mean_charges_e": {"Ca": 1.45, "Ir": -1.43, "In": 0.28}, "mean_basin_volumes_Å3": {"Ca": 16.2, "Ir": 27.3, "In": 22.1}}, "ground_state": {"method": "r²SCAN", "program": "our DFT code", "energy_above_hull_meV_per_atom": 75, "magnetic_order": "none"}, "run_times": {"this_property": ["Our DFT code, r²SCAN single point with Bader charges (8 atoms, 540 k-points): 31 s on 4 vCPUs (AMD EPYC)."]}}